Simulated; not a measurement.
{"formula": "BaPtZnSn2", "space_group": "P4/nmm", "property": "Bader charges", "method": {"name": "r²SCAN, with Bader's analysis of the density", "program": "our DFT code", "known_error": "In our tests on over 100 crystals, our DFT code's and VASP's mean charges of an element differed by 0.01 e in the median, and by about 0.3 e at most, in perchlorates, where our DFT code's match a calculation with all the electrons."}, "notes": ["Sites are numbered by element in the order of the structure's list, and are given only where an element's atoms differ by 0.05 e or more.", "A Bader charge is not an oxidation state: in a salt it's usually smaller, and in an alloy it also counts how the atoms share the space.", "Our own script averages the atoms' charges, and gives any maximum of the density on a bond between two like atoms of a non-metal or metalloid to those atoms.", "Electrons between the atoms, as in an electride, count as an atom's unless the density has a maximum there.", "The values leave out spin–orbit coupling."], "values": {"mean_charges_e": {"Ba": 1.27, "Pt": -1.35, "Zn": -0.09, "Sn": 0.08}, "charges_of_unlike_sites_e": {"Sn1": 0.53, "Sn2": -0.37}, "mean_basin_volumes_Å3": {"Ba": 26.4, "Pt": 27.7, "Zn": 20.0, "Sn": 25.1}}, "structure": {"origin_choice": 2, "cell": {"a": 4.729, "c": 11.114}, "sites": [["Ba", "2c", 0.25, 0.25, 0.2479], ["Pt", "2c", 0.25, 0.25, 0.6196], ["Zn", "2a", 0.75, 0.25, 0], ["Sn", "2b", 0.75, 0.25, 0.5], ["Sn", "2c", 0.25, 0.25, 0.8629]], "relaxed_in": "r²SCAN", "starting_structure": "a guess, made by putting other elements into another crystal's structure, and relaxing or resizing it with learned potentials"}, "ground_state": {"method": "r²SCAN", "program": "our DFT code", "energy_above_hull_meV_per_atom": 0, "magnetic_order": "none"}, "run_times": {"this_property": ["Our DFT code, r²SCAN single point with Bader charges (10 atoms, 384 k-points): 31 s on 4 vCPUs (AMD EPYC)."]}}